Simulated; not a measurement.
{"subject": "Diffusion of Al along the Σ9 (114)[1-10] symmetric tilt boundary of Cu (fcc)", "series": ["Solutes and the host's own atoms diffusing along the Σ9 (114)[1-10] symmetric tilt boundary of Cu (fcc), in which the moving element changes", "Diffusion of Al along grain boundaries of Cu (fcc), in which the boundary changes", "Diffusion of Al along the Σ9 (114)[1-10] symmetric tilt boundary of metals, in which the host changes"], "method": "Plane-wave PAW r²SCAN, at a cutoff of 450 eV, with no spin–orbit coupling, zero-point energy, tunnelling or entropy. The periodic cell has 216 sites and one defect, 10.1 Å from its images. Its size is fixed, as are the atoms at its second boundary, 11.5 Å away. The perfect crystal's cell has 108 sites, and meshes that are about as dense. A learned potential proposed the defect's forms and the hops between them, some of several atoms at once, within about 4.5 Å of the boundary. An optimiser of ours then relaxed on r²SCAN's forces the forms that might be lowest, and the forms and saddles of the lowest routes, aiming at 0.03 eV/Å, on 4 k-points and with a Gaussian smearing of 0.25 eV. Those runs had no spin. It passed by those of the host's hops that the potential, corrected by the case's DFT results, put about 0.3 eV or more under their route's top. Hops in which atoms pass from site to site in a ring round the cell were left out. Each relaxed hop was traced from end to end, in steps that move no atom by more than about 1 Å, so a short one may have no points but its ends and its top. No frequencies were calculated. Each energy is a single point on 24 k-points, with a search for lower electronic states, extrapolated from a smearing of 0.15 eV. There the program solves a few k-points and interpolates to the rest, and the search's trials take a coarser mesh. The other methods are such single points on r²SCAN's deciding structures, on 24 k-points, scaled to their own volume of Cu: PBEsol (360 eV, lengths × 0.9964) and RPBE (360 eV, lengths × 1.0269). Lengths, charges and moments are r²SCAN's. A route is a chain of hops that carries Al on without end, at least partly along the named direction, and its migration barrier is its highest point over that defect's lowest form. A guest and its vacancy or extra atom travel together, within about half the cell's width, so routes on which they part are left out. Each activation energy counts from the lowest state in its own cell, so where the boundary binds the mover it can have a higher one than the crystal and still carry more. An activation energy adds the cost of forming that defect from the lowest state of Al in the same cell, with the host's atoms taken from or given to the perfect crystal.", "known_errors": "In random cases without a gap, a second search, twice as hard and on another potential, changed the easiest direction's value by 0.03 eV on average (2% of the mean value), and by over 0.1 eV in 4 of 32, and the other direction's by 0.02 eV on average (1% of the mean value), and by over 0.1 eV in 3 of 32. In tests, mostly of metals' grain boundaries, a new search in a cell of about twice the area changed the easiest direction's value by 0.15 eV on average (8% of the mean value), and by over 0.1 eV in 7 of 12, and the other direction's by 0.13 eV on average (6% of the mean value), and by over 0.1 eV in 3 of 11. One ordered boundary or interface at 0 K isn't a real one, which is more disordered and has many routes.", "lab_check": "This sort missed its lab check, of activation energies in metals. Differences between guests in one metal were off by 0.41 eV, or 148% of their measured size. Differences between metals' self-diffusion were off by 0.50 eV, or 54% of their measured size. Most guests' measurements are of the triple product, which includes segregation, and were compared with the route's top over the guest in the perfect crystal. The median of three of our higher-energy boundaries stood for a polycrystal. Each was taken in its easiest direction, though a real polycrystal needs the harder ones too.", "clean_boundary": {"method": "r²SCAN", "crystal": "fcc", "sigma": 9, "disorientation_deg": 38.94, "energy_J_m2": 0.664, "excess_volume_A": 0.12, "work_of_separation_J_m2": 3.12, "roomiest_hole_radius_A": 1.9, "roomiest_hole_radius_in_the_bulk_A": 1.79, "repeat_in_coincidence_cells": 1, "found_by": "A search of 12,279 trials on interatomic potentials, ranked by the learned PET-MAD, varied the grains' slide, the boundary's number of atoms and its repeat, at the crystal's composition. r²SCAN relaxed the lowest candidates, and this is the lowest of those that ended soundly, or the simplest that ties with it."}, "doubts": ["Some of these results are doubtful; see the notes after them."], "in_the_perfect_crystal": [{"defect": "Al on a site", "searched": {"PET-MAD": {"starts": 5, "forms": 1}, "r²SCAN": {"forms": 1}}, "forms": [{"form": "A", "Al": {"neighbours_A": {"Cu": [2.54, 2.54, 2.54, 2.54, 2.54, 2.54, 2.54, 2.55, 2.55, 2.55, 2.55, 2.55]}, "next_atom_beyond_those_A": 3.58, "Voronoi_volume_A3": 11.7, "from_the_nearest_Cu_site_A": 0.0, "Bader_charge_e": 1.75}, "over_the_lowest_form_eV": {"r²SCAN": 0.0}}], "lowest_form_over_the_lowest_state_of_Al_here_eV": {"r²SCAN": 0.0, "PBEsol": 0.0, "RPBE": 0.0}}, {"defect": "Al in place of Cu, with one Cu vacancy", "searched": {"PET-MAD": {"starts": 20, "forms": 8, "paths": 22}, "r²SCAN": {"forms": 8, "paths": 2, "further_tops_looked_at": 5}}, "forms": [{"form": "A", "Al": {"neighbours_A": {"Cu": [2.51, 2.51, 2.51, 2.51, 2.53, 2.53, 2.57, 2.57, 2.57, 2.57, 2.6]}, "next_atom_beyond_those_A": 3.49, "Voronoi_volume_A3": 12.6, "from_the_nearest_Cu_site_A": 0.07, "Bader_charge_e": 1.7}, "emptiest_Cu_site_before_it_was_emptied": {"neighbours_A": {"Cu": [2.53, 2.53, 2.53, 2.53, 2.53, 2.53, 2.53, 2.53, 2.53, 2.53, 2.53, 2.53]}, "next_atom_beyond_those_A": 3.58, "Voronoi_volume_A3": 11.4}, "nearest_atom_to_that_site_now_A": 2.46, "Al_to_that_A": 2.46, "over_the_lowest_form_eV": {"r²SCAN": 0.0}}, {"form": "B", "Al": {"neighbours_A": {"Cu": [2.54, 2.54, 2.54, 2.54, 2.54, 2.54, 2.54, 2.54, 2.55, 2.55, 2.55, 2.55]}, "next_atom_beyond_those_A": 3.58, "Voronoi_volume_A3": 11.6, "from_the_nearest_Cu_site_A": 0.02, "Bader_charge_e": 1.76}, "emptiest_Cu_site_before_it_was_emptied": {"neighbours_A": {"Cu": [2.53, 2.53, 2.53, 2.53, 2.53, 2.53, 2.53, 2.53, 2.53, 2.53, 2.53, 2.53]}, "next_atom_beyond_those_A": 3.58, "Voronoi_volume_A3": 11.4}, "nearest_atom_to_that_site_now_A": 2.49, "Al_to_that_A": 3.56, "over_the_lowest_form_eV": {"r²SCAN": 0.02}}], "lowest_form_over_the_lowest_state_of_Al_here_eV": {"r²SCAN": 1.13, "PBEsol": 1.2, "RPBE": 0.98}, "main_hops": [{"hop": 1, "between_forms": ["A", "A"], "atoms_that_move_A": [["Al", 2.38]], "Al_at_the_top": {"neighbours_A": {"Cu": [2.35, 2.35, 2.35, 2.35, 2.73, 2.73, 2.73, 2.73]}, "next_atom_beyond_those_A": 3.31, "Voronoi_volume_A3": 14.5, "Bader_charge_e": 1.72}, "top_over_its_two_ends_eV": {"r²SCAN": [0.68, 0.68]}, "top_over_the_lowest_form_eV": {"r²SCAN": 0.68}}, {"hop": 2, "between_forms": ["A", "B"], "atoms_that_move_A": [["Cu", 2.46]], "Cu_at_the_top": {"neighbours_A": {"Cu": [2.33, 2.34, 2.35, 2.35, 2.7, 2.72, 2.74], "Al": [2.7]}, "next_atom_beyond_those_A": 3.3, "Voronoi_volume_A3": 14.4, "Bader_charge_e": 0.02}, "top_over_its_two_ends_eV": {"r²SCAN": [0.76, 0.74]}, "top_over_the_lowest_form_eV": {"r²SCAN": 0.76}}], "lowest_route_in_any_direction": {"hops_in_a_repeat": 7, "repeat_A": 2.53, "highest_hop": 2, "migration_barrier_eV": {"r²SCAN": 0.76, "PBEsol": 0.78, "RPBE": 0.65}}}, {"defect": "Al as an interstitial, or on a site beside an interstitial Cu atom", "not_calculated": "The learned potential put this defect's forms, and any routes that it found, over 1 eV above another's."}], "at_the_boundary": [{"defect": "Al on a site", "searched": {"PET-MAD": {"starts": 27, "forms": 11}, "r²SCAN": {"forms": 6}}, "forms": [{"form": "A", "Al": {"height_A": 2.01, "neighbours_A": {"Cu": [2.55, 2.55, 2.64, 2.65, 2.66, 2.66, 2.66, 2.66, 2.68, 2.68, 2.69, 2.69, 2.73]}, "next_atom_beyond_those_A": 3.64, "Voronoi_volume_A3": 12.8, "from_the_nearest_Cu_site_A": 0.01, "Bader_charge_e": 1.46}, "over_the_lowest_form_eV": {"r²SCAN": 0.0}}, {"form": "B", "Al": {"height_A": 0.05, "neighbours_A": {"Cu": [2.45, 2.45, 2.49, 2.49, 2.54, 2.54, 2.55, 2.55, 2.64, 2.64, 2.65, 2.66]}, "next_atom_beyond_those_A": 3.4, "Voronoi_volume_A3": 11.7, "from_the_nearest_Cu_site_A": 0.01, "Bader_charge_e": 1.74}, "over_the_lowest_form_eV": {"r²SCAN": 0.07}}, {"form": "C", "Al": {"height_A": 3.56, "neighbours_A": {"Cu": [2.43, 2.52, 2.53, 2.53, 2.55, 2.55, 2.6, 2.61, 2.63, 2.63, 2.66, 2.66]}, "next_atom_beyond_those_A": 3.49, "Voronoi_volume_A3": 12.0, "from_the_nearest_Cu_site_A": 0.03, "Bader_charge_e": 1.66}, "over_the_lowest_form_eV": {"r²SCAN": 0.08}}], "lowest_form_over_the_lowest_state_of_Al_here_eV": {"r²SCAN": 0.0, "PBEsol": 0.0, "RPBE": 0.0}}, {"defect": "Al in place of Cu, with one Cu vacancy", "searched": {"PET-MAD": {"starts": 275, "forms": 261, "paths": 519}, "r²SCAN": {"forms": 29, "paths": 19, "further_tops_looked_at": 10}}, "forms": [{"form": "A", "Al": {"height_A": 2.04, "neighbours_A": {"Cu": [2.54, 2.54, 2.6, 2.61, 2.61, 2.64, 2.64, 2.64, 2.66, 2.66, 2.67, 2.67]}, "next_atom_beyond_those_A": 3.62, "Voronoi_volume_A3": 12.9, "from_the_nearest_Cu_site_A": 0.03, "Bader_charge_e": 1.47}, "emptiest_Cu_site_before_it_was_emptied": {"height_A": 0.6, "neighbours_A": {"Cu": [2.43, 2.43, 2.44, 2.46, 2.47, 2.47, 2.53, 2.53, 2.53, 2.53, 2.74]}, "next_atom_beyond_those_A": 3.39, "Voronoi_volume_A3": 11.6}, "nearest_atom_to_that_site_now_A": 2.35, "Al_to_that_A": 2.76, "over_the_lowest_form_eV": {"r²SCAN": 0.0}}, {"form": "B", "Al": {"height_A": 2.01, "neighbours_A": {"Cu": [2.54, 2.55, 2.64, 2.64, 2.66, 2.67, 2.68, 2.68, 2.68, 2.69, 2.69, 2.7, 2.72]}, "next_atom_beyond_those_A": 3.63, "Voronoi_volume_A3": 12.9, "from_the_nearest_Cu_site_A": 0.04, "Bader_charge_e": 1.45}, "emptiest_Cu_site_before_it_was_emptied": {"height_A": 2.15, "neighbours_A": {"Cu": [2.44, 2.44, 2.45, 2.49, 2.49, 2.51, 2.51, 2.53, 2.53, 2.53, 2.53]}, "next_atom_beyond_those_A": 3.38, "Voronoi_volume_A3": 11.5}, "nearest_atom_to_that_site_now_A": 2.3, "Al_to_that_A": 4.4, "over_the_lowest_form_eV": {"r²SCAN": 0.06}}, {"form": "C", "Al": {"height_A": 0.0, "neighbours_A": {"Cu": [2.45, 2.45, 2.47, 2.47, 2.51, 2.53, 2.54, 2.56, 2.61, 2.67, 2.69]}, "next_atom_beyond_those_A": 3.38, "Voronoi_volume_A3": 12.3, "from_the_nearest_Cu_site_A": 0.04, "Bader_charge_e": 1.71}, "emptiest_Cu_site_before_it_was_emptied": {"height_A": 2.15, "neighbours_A": {"Cu": [2.44, 2.44, 2.45, 2.49, 2.49, 2.51, 2.51, 2.53, 2.53, 2.53, 2.53]}, "next_atom_beyond_those_A": 3.38, "Voronoi_volume_A3": 11.5}, "nearest_atom_to_that_site_now_A": 2.35, "Al_to_that_A": 2.49, "over_the_lowest_form_eV": {"r²SCAN": 0.1}}, {"form": "D", "Al": {"height_A": 2.12, "neighbours_A": {"Cu": [2.44, 2.44, 2.46, 2.46, 2.48, 2.5, 2.56, 2.58, 2.58, 2.66]}, "next_atom_beyond_those_A": 3.32, "Voronoi_volume_A3": 12.9, "from_the_nearest_Cu_site_A": 0.13, "Bader_charge_e": 1.77}, "emptiest_Cu_site_before_it_was_emptied": {"height_A": 2.15, "neighbours_A": {"Cu": [2.44, 2.44, 2.45, 2.49, 2.49, 2.51, 2.51, 2.53, 2.53, 2.53, 2.53]}, "next_atom_beyond_those_A": 3.38, "Voronoi_volume_A3": 11.5}, "nearest_atom_to_that_site_now_A": 2.29, "Al_to_that_A": 2.4, "over_the_lowest_form_eV": {"r²SCAN": 0.14}}, {"form": "E", "Al": {"height_A": 0.63, "neighbours_A": {"Cu": [2.4, 2.44, 2.45, 2.45, 2.47, 2.51, 2.51, 2.56, 2.58, 2.76]}, "next_atom_beyond_those_A": 3.38, "Voronoi_volume_A3": 12.6, "from_the_nearest_Cu_site_A": 0.06, "Bader_charge_e": 1.76}, "emptiest_Cu_site_before_it_was_emptied": {"height_A": 0.6, "neighbours_A": {"Cu": [2.43, 2.43, 2.44, 2.46, 2.47, 2.47, 2.53, 2.53, 2.53, 2.53, 2.74]}, "next_atom_beyond_those_A": 3.39, "Voronoi_volume_A3": 11.6}, "nearest_atom_to_that_site_now_A": 2.34, "Al_to_that_A": 2.48, "over_the_lowest_form_eV": {"r²SCAN": 0.14}}, {"form": "F", "Al": {"height_A": 2.12, "neighbours_A": {"Cu": [2.44, 2.46, 2.48, 2.5, 2.51, 2.52, 2.53, 2.53, 2.55, 2.56, 2.56]}, "next_atom_beyond_those_A": 3.39, "Voronoi_volume_A3": 11.7, "from_the_nearest_Cu_site_A": 0.03, "Bader_charge_e": 1.8}, "emptiest_Cu_site_before_it_was_emptied": {"height_A": 0.6, "neighbours_A": {"Cu": [2.43, 2.43, 2.44, 2.46, 2.47, 2.47, 2.53, 2.53, 2.53, 2.53, 2.74]}, "next_atom_beyond_those_A": 3.39, "Voronoi_volume_A3": 11.6}, "nearest_atom_to_that_site_now_A": 2.33, "Al_to_that_A": 3.48, "over_the_lowest_form_eV": {"r²SCAN": 0.17}}, {"form": "G", "Al": {"height_A": 0.59, "neighbours_A": {"Cu": [2.45, 2.45, 2.46, 2.47, 2.48, 2.49, 2.53, 2.55, 2.58, 2.58, 2.74]}, "next_atom_beyond_those_A": 3.37, "Voronoi_volume_A3": 11.9, "from_the_nearest_Cu_site_A": 0.03, "Bader_charge_e": 1.79}, "emptiest_Cu_site_before_it_was_emptied": {"height_A": 1.02, "neighbours_A": {"Cu": [2.43, 2.43, 2.44, 2.5, 2.5, 2.53, 2.53, 2.62, 2.62, 2.65, 2.65, 2.68]}, "next_atom_beyond_those_A": 3.46, "Voronoi_volume_A3": 11.6}, "nearest_atom_to_that_site_now_A": 2.3, "Al_to_that_A": 4.3, "over_the_lowest_form_eV": {"r²SCAN": 0.29}}, {"form": "H", "Al": {"height_A": 2.07, "neighbours_A": {"Cu": [2.43, 2.44, 2.48, 2.5, 2.5, 2.51, 2.52, 2.57, 2.58, 2.6]}, "next_atom_beyond_those_A": 3.36, "Voronoi_volume_A3": 12.8, "from_the_nearest_Cu_site_A": 0.12, "Bader_charge_e": 1.75}, "emptiest_Cu_site_before_it_was_emptied": {"height_A": 0.04, "neighbours_A": {"Cu": [2.43, 2.43, 2.47, 2.47, 2.53, 2.53, 2.53, 2.53, 2.62, 2.62, 2.65, 2.65]}, "next_atom_beyond_those_A": 3.39, "Voronoi_volume_A3": 11.5}, "nearest_atom_to_that_site_now_A": 2.34, "Al_to_that_A": 2.41, "over_the_lowest_form_eV": {"r²SCAN": 0.35}}], "lowest_form_over_the_lowest_state_of_Al_here_eV": {"r²SCAN": 0.86, "PBEsol": 0.95, "RPBE": 0.73}, "main_hops": [{"hop": 1, "between_forms": ["D", "D"], "atoms_that_move_A": [["Al", 2.27]], "Al_at_the_top": {"height_A": 2.01, "neighbours_A": {"Cu": [2.35, 2.36, 2.41, 2.54, 2.57, 2.6, 2.63, 2.64, 2.66]}, "next_atom_beyond_those_A": 3.25, "Voronoi_volume_A3": 13.9, "Bader_charge_e": 1.73}, "top_over_its_two_ends_eV": {"r²SCAN": [0.19, 0.19]}, "top_over_the_lowest_form_eV": {"r²SCAN": 0.33}}, {"hop": 2, "between_forms": ["one that isn't listed", "F"], "atoms_that_move_A": [["Cu", 2.54]], "Cu_at_the_top": {"height_A": 0.88, "neighbours_A": {"Cu": [2.31, 2.34, 2.35, 2.48, 2.53, 2.54], "Al": [2.47]}, "next_atom_beyond_those_A": 3.17, "Voronoi_volume_A3": 14.0, "Bader_charge_e": -0.16}, "top_over_the_lowest_form_eV": {"r²SCAN": 0.61}}, {"hop": 3, "between_forms": ["D", "F"], "atoms_that_move_A": [["Cu", 2.27]], "Cu_at_the_top": {"height_A": 1.45, "neighbours_A": {"Cu": [2.27, 2.36, 2.39]}, "next_atom_beyond_those_A": 2.67, "Voronoi_volume_A3": 14.5, "Bader_charge_e": 0.07}, "top_over_its_two_ends_eV": {"r²SCAN": [0.54, 0.5]}, "top_over_the_lowest_form_eV": {"r²SCAN": 0.67}}, {"hop": 4, "between_forms": ["H", "F"], "atoms_that_move_A": [["Cu", 2.24]], "Cu_at_the_top": {"height_A": 0.15, "neighbours_A": {"Cu": [2.33, 2.38, 2.42, 2.43, 2.48, 2.8], "Al": [2.7]}, "next_atom_beyond_those_A": 2.96, "Voronoi_volume_A3": 14.4, "Bader_charge_e": -0.01}, "top_over_its_two_ends_eV": {"r²SCAN": [0.36, 0.53]}, "top_over_the_lowest_form_eV": {"r²SCAN": 0.7}}, {"hop": 5, "between_forms": ["one that isn't listed", "one that isn't listed"], "atoms_that_move_A": [["Al", 2.53]], "Al_at_the_top": {"height_A": 0.54, "neighbours_A": {"Cu": [2.33, 2.34, 2.37, 2.44, 2.48, 2.61, 2.67, 2.69]}, "next_atom_beyond_those_A": 2.97, "Voronoi_volume_A3": 14.0, "Bader_charge_e": 1.78}, "top_over_the_lowest_form_eV": {"r²SCAN": 0.74}}, {"hop": 6, "between_forms": ["G", "E"], "atoms_that_move_A": [["Cu", 2.21]], "Cu_at_the_top": {"height_A": 0.25, "neighbours_A": {"Cu": [2.31, 2.33, 2.46, 2.47, 2.59, 2.78, 2.88]}, "next_atom_beyond_those_A": 2.9, "Voronoi_volume_A3": 14.6, "Bader_charge_e": 0.08}, "top_over_its_two_ends_eV": {"r²SCAN": [0.45, 0.61]}, "top_over_the_lowest_form_eV": {"r²SCAN": 0.75}}, {"hop": 7, "between_forms": ["C", "H"], "atoms_that_move_A": [["Al", 2.37]], "Al_at_the_top": {"height_A": 1.13, "neighbours_A": {"Cu": [2.34, 2.37, 2.37, 2.45, 2.57, 2.61, 2.65]}, "next_atom_beyond_those_A": 3.02, "Voronoi_volume_A3": 14.3, "Bader_charge_e": 1.73}, "top_over_its_two_ends_eV": {"r²SCAN": [0.65, 0.4]}, "top_over_the_lowest_form_eV": {"r²SCAN": 0.75}}], "lowest_route_along_[1-10]": {"hops_in_a_repeat": 5, "repeat_A": {"[1-10]": 2.53, "[22-1]": 0.0}, "highest_hop": 3, "migration_barrier_eV": {"r²SCAN": 0.67, "PBEsol": 0.65, "RPBE": 0.53}}, "lowest_route_along_[22-1]": {"hops_in_a_repeat": 38, "repeat_A": {"[1-10]": 2.53, "[22-1]": 10.73}, "highest_hop": 7, "migration_barrier_eV": {"r²SCAN": 0.75, "PBEsol": 0.72, "RPBE": 0.61}}}, {"defect": "Al as an interstitial, or on a site beside an interstitial Cu atom", "searched": {"PET-MAD": {"starts": 180, "forms": 44, "paths": 351}, "r²SCAN": {"forms": 17, "paths": 7, "further_tops_looked_at": 10}}, "forms": [{"form": "A", "Al": {"height_A": 1.97, "neighbours_A": {"Cu": [2.44, 2.46, 2.6, 2.65, 2.66, 2.68, 2.69, 2.7, 2.71, 2.72, 2.73, 2.78, 2.85]}, "next_atom_beyond_those_A": 3.59, "Voronoi_volume_A3": 12.9, "from_the_nearest_Cu_site_A": 0.06, "Bader_charge_e": 1.49}, "Cu_atom_farthest_off_a_site": {"height_A": 0.47, "neighbours_A": {"Cu": [2.18, 2.27, 2.28, 2.4, 2.4, 2.49, 2.51, 2.52, 2.65, 2.66, 2.89]}, "next_atom_beyond_those_A": 3.27, "Voronoi_volume_A3": 10.7, "from_the_nearest_Cu_site_A": 1.12}, "Al_to_that_A": 5.06, "host_atoms_well_off_their_sites": 2, "over_the_lowest_form_eV": {"r²SCAN": 0.0}}, {"form": "B", "Al": {"height_A": 0.98, "neighbours_A": {"Cu": [2.49, 2.53, 2.53, 2.54, 2.55, 2.58, 2.59, 2.59, 2.66, 2.71, 2.71, 2.8, 2.8]}, "next_atom_beyond_those_A": 3.55, "Voronoi_volume_A3": 12.3, "from_the_nearest_Cu_site_A": 0.04, "Bader_charge_e": 1.66}, "Cu_atom_farthest_off_a_site": {"height_A": 0.85, "neighbours_A": {"Cu": [2.19, 2.25, 2.25, 2.36, 2.36, 2.51, 2.51], "Al": [2.59]}, "next_atom_beyond_those_A": 2.78, "Voronoi_volume_A3": 10.7, "from_the_nearest_Cu_site_A": 1.11}, "Al_to_that_A": 2.59, "host_atoms_well_off_their_sites": 2, "over_the_lowest_form_eV": {"r²SCAN": 0.02}}, {"form": "C", "Al": {"height_A": 1.57, "neighbours_A": {"Cu": [2.5, 2.5, 2.51, 2.51, 2.54, 2.54, 2.54, 2.55, 2.56, 2.58, 2.59, 2.61]}, "next_atom_beyond_those_A": 3.54, "Voronoi_volume_A3": 11.6, "from_the_nearest_Cu_site_A": 0.05, "Bader_charge_e": 1.76}, "Cu_atom_farthest_off_a_site": {"height_A": 0.88, "neighbours_A": {"Cu": [2.19, 2.23, 2.24, 2.36, 2.36, 2.51, 2.52, 2.55, 2.76]}, "next_atom_beyond_those_A": 2.81, "Voronoi_volume_A3": 10.6, "from_the_nearest_Cu_site_A": 1.14}, "Al_to_that_A": 4.75, "host_atoms_well_off_their_sites": 2, "over_the_lowest_form_eV": {"r²SCAN": 0.07}}, {"form": "D", "Al": {"height_A": 2.29, "neighbours_A": {"Cu": [2.28, 2.43, 2.44, 2.48, 2.57, 2.62, 2.63, 2.73, 2.74, 2.75, 2.92, 2.94]}, "next_atom_beyond_those_A": 3.03, "Voronoi_volume_A3": 12.4, "from_the_nearest_Cu_site_A": 0.39, "Bader_charge_e": 1.68}, "Cu_atom_farthest_off_a_site": {"height_A": 0.49, "neighbours_A": {"Cu": [2.18, 2.26, 2.27, 2.39, 2.4, 2.48, 2.5, 2.53, 2.67, 2.69, 2.86]}, "next_atom_beyond_those_A": 3.29, "Voronoi_volume_A3": 10.7, "from_the_nearest_Cu_site_A": 1.15}, "Al_to_that_A": 3.97, "host_atoms_well_off_their_sites": 2, "over_the_lowest_form_eV": {"r²SCAN": 0.12}}, {"form": "E", "Al": {"height_A": 1.28, "neighbours_A": {"Cu": [2.3, 2.4, 2.42, 2.43, 2.48, 2.48, 2.5, 2.52, 2.71, 2.74]}, "next_atom_beyond_those_A": 2.94, "Voronoi_volume_A3": 11.6, "from_the_nearest_Cu_site_A": 0.56, "Bader_charge_e": 1.82}, "Cu_atom_farthest_off_a_site": {"height_A": 0.86, "neighbours_A": {"Cu": [2.19, 2.23, 2.24, 2.35, 2.36, 2.53, 2.54, 2.56, 2.73]}, "next_atom_beyond_those_A": 2.8, "Voronoi_volume_A3": 10.7, "from_the_nearest_Cu_site_A": 1.14}, "Al_to_that_A": 4.17, "host_atoms_well_off_their_sites": 2, "over_the_lowest_form_eV": {"r²SCAN": 0.21}}, {"form": "F", "Al": {"height_A": 0.46, "neighbours_A": {"Cu": [2.21, 2.31, 2.32, 2.42, 2.42, 2.53, 2.54, 2.54, 2.63, 2.64]}, "next_atom_beyond_those_A": 2.92, "Voronoi_volume_A3": 11.0, "from_the_nearest_Cu_site_A": 1.06, "Bader_charge_e": 1.87}, "Cu_atom_farthest_off_a_site": {"height_A": 0.92, "neighbours_A": {"Al": [2.21], "Cu": [2.23, 2.23, 2.37, 2.37, 2.53, 2.53, 2.54]}, "next_atom_beyond_those_A": 2.81, "Voronoi_volume_A3": 10.7, "from_the_nearest_Cu_site_A": 1.18}, "Al_to_that_A": 2.21, "host_atoms_well_off_their_sites": 1, "over_the_lowest_form_eV": {"r²SCAN": 0.27}}], "lowest_form_over_the_lowest_state_of_Al_here_eV": {"r²SCAN": 1.76, "PBEsol": 1.82, "RPBE": 1.54}, "main_hops": [{"hop": 1, "between_forms": ["F", "F"], "atoms_that_move_A": [["Al", 2.53], ["Cu", 1.33], ["Cu", 1.33]], "Al_at_the_top": {"height_A": 0.61, "neighbours_A": {"Cu": [2.19, 2.32, 2.36, 2.37, 2.37, 2.6, 2.6, 2.62, 2.63, 2.8, 2.83]}, "next_atom_beyond_those_A": 3.25, "Voronoi_volume_A3": 11.3, "Bader_charge_e": 1.86}, "top_over_its_two_ends_eV": {"r²SCAN": [0.27, 0.27]}, "top_over_the_lowest_form_eV": {"r²SCAN": 0.54}}, {"hop": 2, "between_forms": ["one that isn't listed", "F"], "atoms_that_move_A": [["Cu", 3.33], ["Al", 1.7], ["Cu", 1.25], ["Cu", 1.05]], "Al_at_the_top": {"height_A": 0.86, "neighbours_A": {"Cu": [2.43, 2.45, 2.47, 2.54, 2.54, 2.59, 2.6, 2.6, 2.61, 2.62, 2.72, 2.77]}, "next_atom_beyond_those_A": 3.47, "Voronoi_volume_A3": 12.0, "Bader_charge_e": 1.69}, "top_over_the_lowest_form_eV": {"r²SCAN": 0.63}}, {"hop": 3, "between_forms": ["F", "one that isn't listed"], "atoms_that_move_A": [["Cu", 2.54], ["Cu", 0.96], ["Al", 0.95]], "Al_at_the_top": {"height_A": 0.14, "neighbours_A": {"Cu": [2.4, 2.46, 2.47, 2.49, 2.51, 2.52, 2.52, 2.53, 2.54, 2.54, 2.9, 2.91, 3.04]}, "next_atom_beyond_those_A": 3.47, "Voronoi_volume_A3": 11.6, "Bader_charge_e": 1.79}, "top_over_the_lowest_form_eV": {"r²SCAN": 0.66}}, {"hop": 4, "between_forms": ["E", "D"], "atoms_that_move_A": [["Al", 1.99], ["Cu", 1.92], ["Cu", 1.76], ["Cu", 1.21], ["Cu", 0.98]], "Al_at_the_top": {"height_A": 1.82, "neighbours_A": {"Cu": [2.21, 2.24, 2.24, 2.41, 2.49, 2.54, 2.58, 2.66, 2.77, 2.83]}, "next_atom_beyond_those_A": 3.13, "Voronoi_volume_A3": 11.3, "Bader_charge_e": 1.75}, "top_over_its_two_ends_eV": {"r²SCAN": [0.5, 0.58]}, "top_over_the_lowest_form_eV": {"r²SCAN": 0.71}}], "lowest_route_along_[1-10]": {"hops_in_a_repeat": 1, "repeat_A": {"[1-10]": 2.53, "[22-1]": 0.0}, "highest_hop": 1, "migration_barrier_eV": {"r²SCAN": 0.54, "PBEsol": 0.56, "RPBE": 0.42}}, "lowest_route_along_[22-1]": {"hops_in_a_repeat": 12, "repeat_A": {"[1-10]": 2.53, "[22-1]": 10.73}, "highest_hop": 4, "migration_barrier_eV": {"r²SCAN": 0.71, "PBEsol": 0.7, "RPBE": 0.54}}}], "result": {"in the perfect crystal": {"carried_in_r²SCAN_by": "Al in place of Cu, with one Cu vacancy", "activation_energy_eV": {"r²SCAN": 1.88, "PBEsol": 1.98, "RPBE": 1.63}}, "along [1-10]": {"carried_in_r²SCAN_by": "Al in place of Cu, with one Cu vacancy", "activation_energy_eV": {"r²SCAN": 1.53, "PBEsol": 1.61, "RPBE": 1.26}}, "along [22-1]": {"carried_in_r²SCAN_by": "Al in place of Cu, with one Cu vacancy", "activation_energy_eV": {"r²SCAN": 1.61, "PBEsol": 1.68, "RPBE": 1.34}}, "segregation_energy_eV_negative_if_bound": {"r²SCAN": -0.09, "PBEsol": -0.11, "RPBE": -0.03}, "easiest_top_over_the_lowest_state_in_the_perfect_crystal_eV": {"r²SCAN": 1.44, "PBEsol": 1.5, "RPBE": 1.23}, "easiest_direction_less_the_perfect_crystal_eV": {"r²SCAN": -0.35, "PBEsol": -0.37, "RPBE": -0.37}, "agreement": "The methods agree on the sign. In r²SCAN, PBEsol and RPBE the activation energy is lower along the boundary. They span 0.02 eV, or 5% of the largest.", "with_the_segregation_energy_counted": {"about": "That difference plus the segregation energy is the change in the activation energy of the flux of Al, while it's dilute and in equilibrium with the perfect crystal. A strongly bound one soon fills its sites, and then gains less.", "easiest_direction_less_the_perfect_crystal_eV": {"r²SCAN": -0.44, "PBEsol": -0.48, "RPBE": -0.4}, "agreement": "The methods agree on the sign. In r²SCAN, PBEsol and RPBE that flux has a lower activation energy along the boundary. They span 0.08 eV, or 17% of the largest."}, "log10_rates": {"about": "The common logarithm of (kT/h) exp(−E/kT), per second, with that activation energy as E. The prefactor is assumed, and entropies and correlation are left out, so it may be off by a few powers of ten.", "at_100_C": {"easiest direction": {"r²SCAN": -7.8, "PBEsol": -8.9, "RPBE": -4.1, "spread": 4.8}, "perfect crystal": {"r²SCAN": -12.5, "PBEsol": -13.9, "RPBE": -9.1, "spread": 4.8}}, "at_400_C": {"easiest direction": {"r²SCAN": 1.7, "PBEsol": 1.1, "RPBE": 3.7, "spread": 2.6}, "perfect crystal": {"r²SCAN": -0.9, "PBEsol": -1.7, "RPBE": 0.9, "spread": 2.6}}}}, "structures": {"of": "Al in place of Cu, with one Cu vacancy, at the boundary, relaxed in r²SCAN", "cell_A": [[10.1135, 0.0, 0.0], [5.0567, 10.727, 0.0], [0.0, 0.0, 22.9923]], "boundary_at_z_A": 11.5, "symbols": "Cu Cu Cu Cu Cu Cu Cu Cu Cu Cu Cu Cu Cu Cu Cu Cu Cu Cu Cu Cu Cu Cu Cu Cu Cu Cu Cu Cu Cu Cu Cu Cu Cu Cu Cu Cu Cu Cu Cu Cu Cu Cu Cu Cu Cu Cu Cu Cu Cu Cu Cu Cu Cu Cu Cu Cu Cu Cu Cu Cu Cu Cu Cu Cu Cu Cu Cu Cu Cu Cu Cu Cu Cu Cu Cu Cu Cu Cu Cu Cu Cu Cu Cu Cu Cu Cu Cu Cu Cu Cu Cu Cu Cu Cu Cu Cu Cu Cu Cu Cu Cu Cu Cu Cu Cu Cu Cu Cu Cu Cu Cu Cu Cu Cu Cu Cu Cu Cu Cu Cu Cu Cu Cu Cu Cu Cu Cu Cu Cu Cu Cu Cu Cu Cu Cu Cu Cu Cu Cu Cu Cu Cu Cu Cu Cu Cu Cu Cu Cu Cu Cu Cu Cu Cu Cu Cu Cu Cu Cu Cu Cu Cu Cu Cu Cu Cu Cu Cu Cu Cu Cu Cu Cu Cu Cu Cu Cu Cu Cu Cu Cu Cu Cu Cu Cu Cu Cu Cu Cu Cu Cu Cu Cu Cu Cu Cu Cu Cu Cu Cu Cu Cu Cu Cu Cu Cu Cu Cu Cu Cu Cu Cu Cu Cu Al", "lowest_form_A": [[0.63, 7.99, 0.04], [0.63, 4.64, 0.6], [0.63, 0.58, 1.02], [1.9, 6.6, 1.58], [0.63, 1.24, 21.41], [1.9, 5.94, 21.98], [1.9, 10.0, 22.39], [1.9, 2.62, 22.96], [3.16, 7.99, 0.04], [3.16, 4.64, 0.6], [3.16, 0.58, 1.02], [4.42, 6.6, 1.58], [3.16, 1.24, 21.41], [4.42, 5.94, 21.98], [4.42, 10.0, 22.39], [4.42, 2.62, 22.96], [5.69, 7.99, 0.04], [5.69, 4.64, 0.6], [5.69, 0.58, 1.02], [6.95, 6.6, 1.58], [5.69, 1.24, 21.41], [6.95, 5.94, 21.98], [6.95, 10.0, 22.39], [6.95, 2.62, 22.96], [8.22, 7.99, 0.04], [8.22, 4.64, 0.6], [8.22, 0.58, 1.02], [9.48, 6.6, 1.58], [8.22, 1.24, 21.41], [9.48, 5.94, 21.98], [9.48, 10.0, 22.39], [9.48, 2.62, 22.96], [1.9, 9.21, 2.02], [0.63, 2.75, 2.15], [0.63, 5.03, 3.03], [1.9, 0.84, 3.16], [0.63, 7.47, 3.58], [1.9, 3.26, 4.23], [0.63, 9.76, 4.31], [1.9, 5.73, 5.04], [0.64, 1.41, 5.26], [1.9, 8.05, 5.74], [0.64, 3.96, 6.26], [1.9, 10.36, 6.46], [0.63, 6.33, 7.17], [1.9, 2.1, 7.29], [0.63, 8.63, 7.91], [1.9, 4.53, 8.36], [0.63, 0.33, 8.49], [0.64, 2.63, 9.37], [1.9, 9.48, 9.94], [0.67, 4.82, 10.54], [0.63, 0.71, 10.9], [0.65, 8.01, 11.45], [1.9, 2.73, 11.54], [1.9, 10.08, 12.49], [0.64, 4.12, 13.07], [0.63, 1.49, 13.51], [1.9, 7.9, 13.59], [1.9, 5.67, 14.47], [0.65, 9.86, 14.64], [1.9, 3.25, 15.06], [0.65, 7.45, 15.7], [1.9, 0.96, 15.79], [0.64, 4.98, 16.53], [1.9, 9.3, 16.75], [0.63, 2.67, 17.24], [1.9, 6.77, 17.74], [0.63, 0.36, 17.94], [1.9, 4.39, 18.68], [0.63, 8.62, 18.77], [1.9, 2.1, 19.41], [0.63, 6.19, 19.83], [1.9, 10.39, 19.97], [1.9, 8.11, 20.85], [0.63, 3.84, 20.97], [4.42, 9.21, 2.02], [3.16, 2.75, 2.15], [3.16, 5.03, 3.03], [4.42, 0.84, 3.16], [3.16, 7.47, 3.58], [4.42, 3.26, 4.23], [3.16, 9.76, 4.31], [4.43, 5.73, 5.04], [3.16, 1.41, 5.26], [4.43, 8.05, 5.74], [3.16, 3.96, 6.26], [4.43, 10.36, 6.46], [3.17, 6.33, 7.17], [4.43, 2.1, 7.29], [3.18, 8.63, 7.91], [4.43, 4.53, 8.35], [3.17, 0.33, 8.48], [3.16, 2.63, 9.37], [4.44, 6.86, 9.49], [4.43, 9.48, 9.93], [3.14, 4.82, 10.54], [3.17, 0.71, 10.9], [3.15, 8.01, 11.45], [4.42, 2.74, 11.54], [4.43, 6.06, 12.13], [4.42, 10.12, 12.51], [3.16, 4.12, 13.07], [3.16, 1.49, 13.51], [4.42, 7.96, 13.64], [4.42, 5.68, 14.53], [3.16, 9.86, 14.64], [4.43, 3.24, 15.07], [3.16, 7.45, 15.7], [4.43, 0.95, 15.8], [3.16, 4.98, 16.53], [4.42, 9.3, 16.74], [3.16, 2.67, 17.24], [4.42, 6.76, 17.74], [3.16, 0.36, 17.94], [4.42, 4.39, 18.68], [3.16, 8.62, 18.77], [4.42, 2.1, 19.41], [3.16, 6.19, 19.83], [4.43, 10.39, 19.96], [4.43, 8.11, 20.85], [3.16, 3.84, 20.97], [6.95, 9.21, 2.02], [5.69, 2.75, 2.15], [5.69, 5.04, 3.03], [6.95, 0.84, 3.16], [5.69, 7.47, 3.58], [6.95, 3.26, 4.23], [5.69, 9.76, 4.31], [6.96, 5.74, 5.05], [5.69, 1.41, 5.26], [6.96, 8.05, 5.75], [5.69, 3.96, 6.26], [6.96, 10.36, 6.46], [5.69, 6.33, 7.19], [6.96, 2.11, 7.28], [5.7, 8.62, 7.92], [6.96, 4.53, 8.35], [5.7, 0.33, 8.48], [5.69, 2.62, 9.36], [6.96, 6.87, 9.49], [6.96, 9.48, 9.92], [5.69, 4.77, 10.5], [5.69, 0.72, 10.91], [5.69, 8.08, 11.47], [6.96, 2.74, 11.54], [6.96, 6.07, 12.11], [6.96, 10.12, 12.51], [5.69, 4.11, 13.09], [5.7, 1.49, 13.51], [6.96, 7.97, 13.65], [6.96, 5.68, 14.53], [5.69, 9.88, 14.65], [6.96, 3.24, 15.07], [5.69, 7.45, 15.72], [6.96, 0.94, 15.8], [5.69, 4.98, 16.54], [6.96, 9.31, 16.74], [5.69, 2.67, 17.24], [6.96, 6.76, 17.74], [5.69, 0.36, 17.95], [6.95, 4.39, 18.68], [5.69, 8.62, 18.76], [6.95, 2.1, 19.41], [5.69, 6.19, 19.83], [6.95, 10.39, 19.96], [6.95, 8.11, 20.84], [5.69, 3.84, 20.98], [9.48, 9.21, 2.02], [8.22, 2.75, 2.15], [8.22, 5.04, 3.03], [9.48, 0.84, 3.16], [8.22, 7.47, 3.58], [9.48, 3.26, 4.23], [8.22, 9.76, 4.31], [9.48, 5.74, 5.04], [8.22, 1.41, 5.26], [9.48, 8.05, 5.74], [8.22, 3.96, 6.26], [9.48, 10.36, 6.46], [8.22, 6.33, 7.19], [9.49, 2.1, 7.29], [8.22, 8.62, 7.92], [9.49, 4.53, 8.35], [8.22, 0.33, 8.48], [8.22, 2.62, 9.36], [9.48, 6.86, 9.49], [9.49, 9.48, 9.93], [8.23, 4.78, 10.5], [8.22, 0.72, 10.91], [8.22, 8.08, 11.47], [9.49, 2.74, 11.54], [9.49, 6.06, 12.13], [9.49, 10.12, 12.51], [8.22, 4.11, 13.09], [8.22, 1.48, 13.51], [9.5, 7.96, 13.64], [9.49, 5.67, 14.53], [8.22, 9.88, 14.65], [9.49, 3.24, 15.07], [8.22, 7.45, 15.72], [9.48, 0.94, 15.8], [8.22, 4.98, 16.54], [9.49, 9.3, 16.74], [8.22, 2.67, 17.24], [9.49, 6.76, 17.74], [8.22, 0.36, 17.95], [9.48, 4.39, 18.68], [8.22, 8.62, 18.76], [9.48, 2.1, 19.41], [8.22, 6.19, 19.83], [9.48, 10.39, 19.96], [9.48, 8.11, 20.85], [8.22, 3.84, 20.98], [1.9, 6.89, 9.45]], "top_of_the_easiest_route_A": [[0.63, 7.99, 0.04], [0.63, 4.64, 0.6], [0.63, 0.58, 1.02], [1.9, 6.6, 1.58], [0.63, 1.24, 21.41], [1.9, 5.94, 21.98], [1.9, 10.0, 22.39], [1.9, 2.62, 22.96], [3.16, 7.99, 0.04], [3.16, 4.64, 0.6], [3.16, 0.58, 1.02], [4.42, 6.6, 1.58], [3.16, 1.24, 21.41], [4.42, 5.94, 21.98], [4.42, 10.0, 22.39], [4.42, 2.62, 22.96], [5.69, 7.99, 0.04], [5.69, 4.64, 0.6], [5.69, 0.58, 1.02], [6.95, 6.6, 1.58], [5.69, 1.24, 21.41], [6.95, 5.94, 21.98], [6.95, 10.0, 22.39], [6.95, 2.62, 22.96], [8.22, 7.99, 0.04], [8.22, 4.64, 0.6], [8.22, 0.58, 1.02], [9.48, 6.6, 1.58], [8.22, 1.24, 21.41], [9.48, 5.94, 21.98], [9.48, 10.0, 22.39], [9.48, 2.62, 22.96], [1.9, 9.21, 2.01], [0.63, 2.74, 2.15], [0.63, 5.03, 3.03], [1.89, 0.83, 3.17], [0.63, 7.45, 3.58], [1.9, 3.25, 4.23], [0.65, 9.74, 4.28], [1.9, 5.72, 5.05], [0.63, 1.4, 5.26], [1.9, 8.04, 5.75], [0.64, 3.93, 6.26], [1.9, 10.35, 6.46], [0.63, 6.32, 7.2], [1.93, 2.09, 7.31], [0.63, 8.62, 7.92], [1.93, 4.52, 8.35], [0.66, 0.31, 8.44], [1.91, 6.85, 9.49], [1.89, 9.49, 9.9], [0.64, 4.79, 10.5], [0.66, 0.69, 10.88], [0.63, 8.13, 11.44], [1.9, 2.63, 11.71], [1.93, 6.08, 12.05], [1.89, 10.16, 12.51], [0.63, 4.16, 13.09], [0.63, 1.5, 13.57], [1.9, 7.98, 13.62], [1.9, 5.71, 14.51], [0.63, 9.91, 14.65], [1.9, 3.28, 15.08], [0.64, 7.49, 15.71], [1.9, 0.97, 15.83], [0.64, 5.01, 16.53], [1.9, 9.33, 16.74], [0.63, 2.7, 17.25], [1.9, 6.78, 17.74], [0.63, 0.38, 17.96], [1.9, 4.41, 18.68], [0.64, 8.63, 18.77], [1.9, 2.11, 19.42], [0.63, 6.2, 19.83], [1.9, 10.4, 19.97], [1.9, 8.11, 20.85], [0.63, 3.85, 20.98], [4.42, 9.21, 2.01], [3.16, 2.74, 2.14], [3.16, 5.03, 3.03], [4.42, 0.83, 3.17], [3.16, 7.46, 3.58], [4.42, 3.25, 4.22], [3.16, 9.76, 4.31], [4.43, 5.72, 5.04], [3.16, 1.4, 5.27], [4.43, 8.03, 5.75], [3.17, 3.94, 6.25], [4.42, 10.34, 6.45], [3.17, 6.31, 7.19], [4.39, 2.1, 7.34], [3.16, 8.6, 7.92], [4.41, 4.49, 8.35], [3.15, 0.16, 8.25], [4.42, 6.83, 9.5], [4.44, 9.48, 9.89], [3.16, 4.48, 10.5], [3.22, 1.54, 10.04], [3.17, 8.13, 11.45], [4.46, 2.66, 11.71], [4.41, 6.08, 12.04], [4.45, 10.16, 12.52], [3.17, 4.14, 13.1], [3.17, 1.52, 13.62], [4.43, 7.98, 13.62], [4.43, 5.71, 14.51], [3.17, 9.89, 14.65], [4.44, 3.28, 15.08], [3.17, 7.48, 15.71], [4.44, 0.98, 15.83], [3.17, 5.01, 16.53], [4.43, 9.33, 16.74], [3.16, 2.7, 17.25], [4.43, 6.78, 17.74], [3.16, 0.38, 17.96], [4.43, 4.41, 18.68], [3.16, 8.63, 18.77], [4.43, 2.11, 19.42], [3.16, 6.2, 19.83], [4.43, 10.4, 19.97], [4.42, 8.11, 20.85], [3.16, 3.85, 20.98], [6.95, 9.2, 2.0], [5.69, 2.74, 2.14], [5.69, 5.02, 3.02], [6.95, 0.84, 3.17], [5.69, 7.45, 3.58], [6.95, 3.25, 4.23], [5.67, 9.74, 4.27], [6.95, 5.69, 5.05], [5.69, 1.41, 5.27], [6.96, 7.99, 5.74], [5.68, 3.92, 6.26], [6.92, 10.3, 6.36], [5.69, 6.3, 7.2], [6.94, 2.1, 7.32], [5.7, 8.6, 7.92], [6.94, 4.49, 8.36], [5.66, 0.33, 8.46], [5.58, 2.61, 9.41], [6.95, 6.86, 9.49], [6.99, 9.52, 9.91], [5.69, 4.75, 10.5], [5.69, 0.72, 10.87], [5.7, 8.13, 11.45], [6.96, 2.72, 11.56], [6.95, 6.11, 12.09], [7.01, 10.22, 12.48], [5.71, 4.16, 13.1], [5.71, 1.51, 13.57], [6.97, 8.02, 13.62], [6.97, 5.73, 14.52], [5.7, 9.9, 14.65], [6.97, 3.28, 15.08], [5.7, 7.49, 15.71], [6.97, 0.97, 15.81], [5.7, 5.01, 16.53], [6.96, 9.33, 16.75], [5.7, 2.7, 17.25], [6.96, 6.78, 17.74], [5.7, 0.38, 17.96], [6.96, 4.41, 18.68], [5.69, 8.63, 18.77], [6.96, 2.11, 19.42], [5.69, 6.2, 19.83], [6.95, 10.4, 19.97], [6.95, 8.11, 20.85], [5.69, 3.85, 20.98], [9.48, 9.2, 2.01], [8.22, 2.74, 2.14], [8.22, 5.02, 3.02], [9.48, 0.84, 3.17], [8.22, 7.44, 3.58], [9.48, 3.25, 4.23], [8.22, 9.74, 4.27], [9.48, 5.69, 5.05], [8.21, 1.41, 5.28], [9.48, 8.0, 5.74], [8.22, 3.91, 6.26], [9.52, 10.31, 6.37], [8.22, 6.26, 7.19], [9.5, 2.09, 7.31], [8.22, 8.52, 7.91], [9.5, 4.5, 8.36], [8.22, 0.32, 8.47], [8.21, 2.6, 9.38], [9.49, 6.87, 9.49], [9.45, 9.55, 9.92], [8.22, 4.77, 10.5], [8.23, 0.7, 10.9], [8.22, 8.12, 11.45], [9.49, 2.71, 11.57], [9.49, 6.11, 12.1], [9.45, 10.23, 12.46], [8.23, 4.14, 13.08], [8.22, 1.52, 13.53], [9.49, 8.03, 13.62], [9.49, 5.73, 14.52], [8.23, 9.92, 14.65], [9.48, 3.28, 15.08], [8.23, 7.5, 15.71], [9.48, 0.97, 15.81], [8.22, 5.01, 16.54], [9.49, 9.34, 16.75], [8.22, 2.69, 17.25], [9.49, 6.78, 17.74], [8.22, 0.38, 17.96], [9.48, 4.41, 18.68], [8.22, 8.63, 18.77], [9.48, 2.11, 19.42], [8.22, 6.2, 19.83], [9.48, 10.4, 19.97], [9.48, 8.11, 20.85], [8.22, 3.85, 20.98], [0.77, 2.61, 9.42]]}, "notes_on_the_results": {"doubts": ["For Al as an interstitial, or on a site beside an interstitial Cu atom, at the boundary: its highest hop along [22-1] moves 5 atoms at once, by 7.9 Å in all, in a cell only 10.1 Å wide, so its barrier may depend on that width."]}, "run_times": ["search for forms and paths on the learned potential PET-MAD, 21 runs (107 to 217 atoms): 2 to 5,005 s each on 8 vCPUs (AMD EPYC, Intel Xeon).", "search for forms and paths on the learned potential PET-MAD, 2 runs (215 to 217 atoms): 2,632 to 3,505 s each on 16 vCPUs (AMD EPYC, Intel Xeon).", "r²SCAN relaxations of forms, paths and saddles in the DFT code, 87 runs (215 to 217 atoms): 117 to 4,746 s each on 16 vCPUs (AMD EPYC, AMD EPYC 9755, Intel Xeon, Intel Xeon 6975P-C, Intel Xeon Platinum 8124M, Intel Xeon Platinum 8259CL, Intel Xeon Platinum 8375C, Intel Xeon Platinum 8488C).", "r²SCAN single point, with a search for lower electronic states, in the DFT code, 29 runs (107 to 217 atoms): 43 to 78 s each on one H100.", "PBEsol stresses of the perfect crystal, for its lattice, in the DFT code (1 atoms): 4 s on 16 vCPUs (AMD EPYC).", "PBEsol single point, with a search for lower electronic states, in the DFT code, 11 runs (215 to 217 atoms): 33 to 38 s each on one H100.", "RPBE stresses of the perfect crystal, for its lattice, in the DFT code (1 atoms): 5 s on 16 vCPUs (AMD EPYC).", "RPBE single point, with a search for lower electronic states, in the DFT code, 11 runs (215 to 217 atoms): 36 to 54 s each on one H100.", "r²SCAN single point, with a search for lower electronic states, in the DFT code, 5 runs (107 to 216 atoms): 30 to 57 s each on one H200.", "PBEsol single point, with a search for lower electronic states, in the DFT code (216 atoms): 32 s on one H200.", "RPBE single point, with a search for lower electronic states, in the DFT code (216 atoms): 31 s on one H200.", "r²SCAN relaxations of forms, paths and saddles in the DFT code, 8 runs (107 to 108 atoms): 97 to 443 s each on 8 vCPUs (AMD EPYC).", "PBEsol single point, with a search for lower electronic states, in the DFT code, 5 runs (107 to 108 atoms): 311 to 351 s each on 8 vCPUs (AMD EPYC).", "RPBE single point, with a search for lower electronic states, in the DFT code, 5 runs (107 to 108 atoms): 339 to 349 s each on 8 vCPUs (AMD EPYC).", "r²SCAN single point, with a search for lower electronic states, in the DFT code (108 atoms): 371 s on 16 vCPUs (AMD EPYC)."]}